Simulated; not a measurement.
{"material": "amorphous Ge₄₀Si₇Se₅₃", "family": "chalcogenide glasses", "design": {"Ge": 40, "As": 0, "Sb": 0, "Si": 7, "Ga": 0, "chalcogens": {"Se": 100}}, "nominal_atomic_percent": {"Ge": 40, "Si": 7, "Se": 53.0}, "method": "One small cell of this glass, which a learned potential quenched from the melt. r²SCAN-D3 in the DFT code relaxed the atoms without spin, in a cell whose volume the potential had set, and HSE06 was run on the result. A gap lies between a cell's highest filled and lowest empty levels at Γ. The gap without tail states leaves about four orbitals per hundred atoms out of each band. The formation energy is from the elements' crystals, with no correction. The quench is many orders of magnitude faster than any real melt's, and the glass has no hydrogen or pores, so a deposited film may be denser or lighter. This composition may crystallise or unmix when it is really melted. In tests r²SCAN-D3 lowered the potential's resting cells by 20 to 75 meV/atom, so the potential's structures are approximate.", "check_against_measurements": "None of these values has been checked against measurements.", "atoms_in_the_cell": {"Ge": 32, "Se": 43, "Si": 6}, "shows_crystalline_order": false, "formation_energy_ev_per_atom": -0.176, "r2scan_gap_ev": 0.938, "r2scan_gap_without_tail_states_ev": 1.58, "hse06_gap_ev": 1.203, "hse06_gap_without_tail_states_ev": 1.975, "relaxation": {"converged": true, "steps": 10, "energy_change_ev": -2.494, "largest_force_left_ev_per_angstrom": 0.055}, "structure_from_the_learned_potential": {"cubic_cell_side_angstrom": 13.073, "positions_angstrom": {"Ge": [[12.475, 4.564, 2.388], [9.739, 10.775, 1.865], [7.691, 11.876, 4.223], [5.47, 3.892, 9.56], [8.108, 3.763, 5.0], [1.491, 10.135, 1.553], [9.075, 7.937, 12.908], [7.68, 2.584, 12.65], [5.367, 10.931, 6.826], [8.017, 8.942, 9.006], [12.816, 1.526, 11.981], [1.02, 0.068, 3.645], [1.906, 6.633, 6.918], [5.112, 8.463, 6.458], [1.979, 1.38, 1.81], [9.149, 4.375, 0.537], [12.928, 3.973, 4.824], [3.607, 5.325, 8.389], [1.228, 6.09, 10.865], [2.9, 0.959, 9.277], [7.292, 11.35, 8.375], [10.544, 10.449, 6.882], [9.28, 2.758, 8.38], [11.84, 7.084, 2.019], [6.727, 0.168, 9.931], [2.876, 9.359, 9.073], [1.415, 3.698, 1.241], [1.366, 1.189, 5.945], [3.666, 1.398, 11.753], [9.934, 10.959, 11.344], [4.468, 8.911, 12.132], [7.259, 0.492, 1.141]], "Se": [[6.152, 11.237, 2.122], [11.011, 9.395, 0.094], [9.077, 12.34, 7.048], [3.62, 6.465, 11.702], [12.012, 2.014, 6.29], [3.188, 5.088, 2.045], [3.171, 7.841, 5.246], [11.263, 3.827, 9.489], [9.462, 12.602, 0.22], [0.902, 8.23, 8.437], [7.805, 9.488, 11.524], [6.562, 4.481, 3.207], [10.154, 9.187, 4.884], [2.101, 3.178, 4.725], [12.801, 5.92, 6.185], [2.491, 10.064, 11.284], [2.624, 11.28, 3.658], [9.811, 5.461, 4.269], [5.394, 12.625, 11.795], [7.646, 4.887, 8.805], [7.846, 7.755, 1.881], [1.875, 3.058, 8.338], [3.639, 8.667, 1.529], [4.802, 7.856, 8.814], [10.502, 9.095, 8.822], [11.998, 11.933, 2.835], [3.198, 11.351, 7.77], [12.795, 11.068, 6.345], [10.988, 3.041, 1.296], [4.369, 1.406, 2.217], [1.355, 3.628, 11.899], [5.506, 12.93, 5.295], [1.677, 0.044, 12.869], [7.222, 7.414, 5.954], [5.373, 1.644, 8.497], [8.667, 1.514, 10.617], [9.804, 5.928, 11.898], [0.504, 7.184, 0.029], [0.398, 8.56, 3.363], [4.75, 4.548, 6.353], [5.619, 3.607, 12.005], [12.999, 0.481, 9.661], [8.379, 0.945, 3.29]], "Si": [[4.583, 12.46, 3.218], [2.663, 6.786, 0.677], [12.131, 10.204, 4.341], [12.705, 2.421, 8.487], [8.391, 5.608, 2.479], [6.898, 5.232, 6.601]]}}, "structure_relaxed_by_dft": {"cubic_cell_side_angstrom": 13.073, "positions_angstrom": {"Ge": [[12.523, 4.496, 2.621], [9.723, 11.026, 1.781], [7.583, 11.739, 4.26], [5.654, 4.092, 9.716], [8.245, 3.737, 5.073], [1.376, 9.978, 1.587], [9.173, 7.896, 12.876], [7.774, 2.482, 12.747], [5.35, 11.115, 6.943], [7.893, 8.767, 9.062], [12.712, 1.571, 12.007], [0.882, 0.203, 3.824], [1.964, 6.719, 6.874], [5.135, 8.702, 6.328], [2.096, 1.265, 1.854], [9.349, 4.267, 0.523], [0.149, 3.963, 4.969], [3.764, 5.679, 8.446], [0.792, 5.814, 11.029], [2.46, 1.232, 8.871], [7.381, 11.32, 8.497], [10.477, 10.325, 6.881], [9.042, 2.889, 8.375], [11.817, 6.926, 2.12], [6.625, 0.256, 9.815], [2.69, 9.438, 9.038], [1.491, 3.636, 1.503], [1.669, 1.069, 6.159], [3.539, 1.322, 11.394], [10.032, 10.89, 11.275], [4.281, 8.813, 11.955], [7.394, 0.178, 0.805]], "Se": [[5.957, 10.693, 2.566], [11.03, 9.397, 0.036], [9.194, 12.296, 7.239], [3.319, 6.317, 11.638], [12.262, 2.032, 6.31], [3.258, 5.129, 2.165], [3.229, 8.106, 5.154], [11.1, 3.972, 9.361], [9.815, 12.703, 0.0], [0.804, 8.223, 8.429], [7.87, 9.497, 11.599], [6.698, 4.22, 3.131], [10.028, 9.24, 4.761], [2.37, 3.148, 4.98], [12.851, 6.019, 6.058], [2.298, 10.063, 11.265], [2.433, 11.286, 3.678], [9.825, 5.535, 4.194], [5.131, 12.473, 11.41], [7.842, 5.112, 8.819], [7.802, 7.574, 1.694], [1.624, 3.698, 8.782], [3.655, 8.622, 1.424], [4.779, 8.167, 8.748], [10.363, 8.765, 8.622], [12.003, 11.697, 2.643], [3.078, 11.382, 7.709], [12.699, 11.022, 6.269], [11.096, 2.93, 1.515], [4.491, 1.108, 2.096], [1.293, 3.579, 12.14], [5.298, 12.987, 5.364], [1.666, 0.127, 12.767], [7.252, 7.665, 5.952], [5.583, 1.902, 8.455], [8.629, 1.533, 10.568], [10.075, 5.915, 11.949], [0.451, 7.17, 0.218], [0.403, 8.421, 3.47], [4.887, 4.825, 6.446], [5.92, 3.839, 12.136], [13.022, 0.637, 9.535], [8.429, 0.581, 3.052]], "Si": [[4.527, 12.229, 3.286], [2.632, 6.704, 0.717], [12.055, 10.106, 4.272], [12.688, 2.672, 8.511], [8.42, 5.462, 2.416], [7.065, 5.393, 6.548]]}}, "run_times": ["a learned potential's quench at 0.5 K/ps in LAMMPS, 4 melts to a run, 4 runs (400 atoms): 7,090 to 7,189 s each on 4 vCPUs (AMD EPYC).", "a learned potential's quench of 6 small cells in LAMMPS (80 atoms): 209 s on 4 vCPUs (AMD EPYC).", "r²SCAN-D3 relaxation, 6 runs (79 to 81 atoms): 82 to 441 s each on 16 vCPUs (AMD EPYC, Intel Xeon).", "r²SCAN-D3 single point, 6 runs (79 to 81 atoms): 16 to 42 s each on 16 vCPUs (Intel Xeon).", "HSE06 single point, 6 runs (79 to 81 atoms): 170 to 481 s each on 16 vCPUs (AMD EPYC, Intel Xeon)."]}